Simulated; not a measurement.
{"series": "Core-level shifts of the host's atoms around a guest on a site of Sn next to an interstitial H in rutile SnO₂", "what_changes": "the guest and the charge, and with them at times the shape or the kind of site", "about": "These values are gathered from the members' own records, and the series may have further members that aren't given here. A pair of members is compared in the methods that have both. The methods disagree on it if two put it in opposite orders, each by more than any stated margin, and it's otherwise too close to tell if one is within that margin. Signs are counted likewise. A percentage is null where the mean size is within the margin. Agreement between methods doesn't show that they're right.", "quantities": [{"quantity": "the O 1s shift of any O that is bonded to H, or else of the defect's own O, or else of the one whose bonds it changes most, or if our count of bonds finds none, of the one within 5.5 Å that has the largest initial-state shift, against its own site in the perfect crystal (or, if it's on none, the mean of the sites), in eV", "methods_and_checks": ["Each is a ΔSCF shift in VASP, with a whole core hole, on r²SCAN's structure in a cell of 120 sites, and is positive for a higher binding energy. A small v is a vacancy. This method missed its lab check: r²SCAN's shifts of hosts' atoms were a mean 56% off those measured for the same bonds at surfaces, at interfaces and in films, mostly too large at charged defects and too small at neutral ones, and its shifts of guests were 89% off. That of Si–H in silicon had the wrong sign, and no metal's line was checked."], "members": [{"member": "Ga_Sn–H_i(0)", "note": "The O is on or near a site of its own, 1.0 Å from the nearest part of the defect, and has 1 H at 0.98 Å, 2 Sn at 2.17 Å and 1 Ga at 2.24 Å.", "r²SCAN": 1.84, "HSE06": 1.84, "PBEsol": 1.68}, {"member": "In_Sn–H_i(0)", "note": "The O is on or near a site of its own, 1.0 Å from the nearest part of the defect, and has 1 H at 0.98 Å, 2 Sn at 2.15 to 2.17 Å and 1 In at 2.29 Å.", "r²SCAN": 1.99, "HSE06": 2.0, "PBEsol": 1.82}, {"member": "Zn_Sn–H_i(-1)", "note": "The O is on or near a site of its own, 1.0 Å from the nearest part of the defect, and has 1 H at 0.99 Å, 2 Sn at 2.10 to 2.14 Å and 1 Zn at 2.35 Å. Another O shifts the other way, by -1.22 eV in r²SCAN.", "r²SCAN": 1.19, "HSE06": 1.19, "PBEsol": 1.07}], "agreement": {"margin": 0.1, "all methods": {"on_each_member's_sign": {"agree": 3, "disagree": 0}, "on_each_pair's_order": {"agree": 3, "disagree": 0}}, "HSE06 against r²SCAN": {"on_each_member's_sign": {"agree": 3, "disagree": 0}, "on_each_pair's_order": {"agree": 3, "disagree": 0}, "mean_difference": 0.00333, "mean_absolute_difference_as_percent_of_the_mean_size": 0.2, "mean_absolute_difference_in_changes_between_members_as_percent_of_their_mean_size": 1.3}, "PBEsol against r²SCAN": {"on_each_member's_sign": {"agree": 3, "disagree": 0}, "on_each_pair's_order": {"agree": 3, "disagree": 0}, "mean_difference": -0.15, "mean_absolute_difference_as_percent_of_the_mean_size": 9.0, "mean_absolute_difference_in_changes_between_members_as_percent_of_their_mean_size": 6.3}}}]}